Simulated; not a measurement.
{"series": "Wet etching by water, helped by F⁻, with 3 further water molecules: Si(OSiH₃)₂R–OSiH₃", "what_changes": "the group R on the centre", "about": "These values are gathered from the members' own records, and the series may have further members that aren't given here. A pair of members is compared in the methods that have both. The methods disagree on it if two put it in opposite orders, each by more than any stated margin, and it's otherwise too close to tell if one is within that margin. Signs are counted likewise. A percentage is null where the mean size is within the margin. Agreement between methods doesn't show that they're right.", "quantities": [{"quantity": "the free-energy barrier at 25 °C, in kJ/mol, as the largest rise from the separate reactants, their complex or an intermediate", "methods_and_checks": ["Each cluster is a free molecule, whose name gives the bond that breaks after a dash, or as atoms 1 and 2 of its SMILES, and one step's rate isn't a film's etch rate. The functionals' values are def2-TZVPD single points by PySCF 2.15.1, in SMD water unless another continuum is named, on B3LYP-D4's structures, which a learned potential proposed, and with B3LYP-D4's vibrations. Any CCSD(T) is Psi4 1.11's DLPNO, with MP2's correction to the basis limit and ωB97M-V's solvation. The separate reactants are the cluster alone, and the etchant with its waters, each at 1 mol/L but for water, which is pure. Every method's barrier is along the path whose top is the lowest found by ωB97M-V, though it may start from a minimum beside that path, and every method's highest free energy is on that same path, which needn't be the lowest by the other methods. These calculations missed their check against measurements. ωB97M-V's barriers are 13 kJ/mol (17%) off on average for molecules in water, and order 49 of 53 clearly different pairs rightly, but its differences are about as far off as the measured ones are large. Against films' etch rates it's 27 kJ/mol (30%) off for Si, Ge and their compounds, and 44 (54%) too low for metals' oxides. It orders only 24 of 35 clear pairs of films rightly, and wrongly makes nitride faster than silica in dilute HF, and Ge slower than Si in H₂O₂.", "Water's own path also runs in such a bath, so a barrier above water's doesn't mean that this etchant slows the step."], "members": [{"member": "Si(OSiH₃)₂(OH)–OSiH₃", "note": "Associative.", "ωB97M-V": 87.5, "PBE0-D3(BJ)": 86.8, "r²SCAN-D4": 75.7, "LC-ωPBE-D3(BJ)": 91.7, "ωB97M-V in C-PCM": 75.5}, {"member": "Si(OSiH₃)₂F–OSiH₃", "note": "Associative.", "ωB97M-V": 66.3, "PBE0-D3(BJ)": 69.2, "r²SCAN-D4": 59.5, "LC-ωPBE-D3(BJ)": 71.1, "ωB97M-V in C-PCM": 62.8}, {"member": "Si(OSiH₃)₂(CH₃)–OSiH₃", "note": "Associative.", "ωB97M-V": 110.7, "PBE0-D3(BJ)": 106.2, "r²SCAN-D4": 96.0, "LC-ωPBE-D3(BJ)": 112.6, "ωB97M-V in C-PCM": 101.8}], "agreement": {"margin": 4.0, "all methods": {"on_each_member's_sign": {"agree": 3, "disagree": 0}, "on_each_pair's_order": {"agree": 3, "disagree": 0}}, "PBE0-D3(BJ) against ωB97M-V": {"on_each_member's_sign": {"agree": 3, "disagree": 0}, "on_each_pair's_order": {"agree": 3, "disagree": 0}, "mean_difference": -0.767, "mean_absolute_difference_as_percent_of_the_mean_size": 3.1, "mean_absolute_difference_in_changes_between_members_as_percent_of_their_mean_size": 16.7}, "r²SCAN-D4 against ωB97M-V": {"on_each_member's_sign": {"agree": 3, "disagree": 0}, "on_each_pair's_order": {"agree": 3, "disagree": 0}, "mean_difference": -11.1, "mean_absolute_difference_as_percent_of_the_mean_size": 12.6, "mean_absolute_difference_in_changes_between_members_as_percent_of_their_mean_size": 17.8}, "LC-ωPBE-D3(BJ) against ωB97M-V": {"on_each_member's_sign": {"agree": 3, "disagree": 0}, "on_each_pair's_order": {"agree": 3, "disagree": 0}, "mean_difference": 3.63, "mean_absolute_difference_as_percent_of_the_mean_size": 4.1, "mean_absolute_difference_in_changes_between_members_as_percent_of_their_mean_size": 6.5}, "ωB97M-V in C-PCM against ωB97M-V": {"on_each_member's_sign": {"agree": 3, "disagree": 0}, "on_each_pair's_order": {"agree": 3, "disagree": 0}, "mean_difference": -8.13, "mean_absolute_difference_as_percent_of_the_mean_size": 9.2, "mean_absolute_difference_in_changes_between_members_as_percent_of_their_mean_size": 19.1}}}, {"quantity": "the path's highest free energy above the separate reactants at 25 °C, in kJ/mol", "methods_and_checks": ["Each cluster is a free molecule, whose name gives the bond that breaks after a dash, or as atoms 1 and 2 of its SMILES, and one step's rate isn't a film's etch rate. The functionals' values are def2-TZVPD single points by PySCF 2.15.1, in SMD water unless another continuum is named, on B3LYP-D4's structures, which a learned potential proposed, and with B3LYP-D4's vibrations. Any CCSD(T) is Psi4 1.11's DLPNO, with MP2's correction to the basis limit and ωB97M-V's solvation. The separate reactants are the cluster alone, and the etchant with its waters, each at 1 mol/L but for water, which is pure. Every method's barrier is along the path whose top is the lowest found by ωB97M-V, though it may start from a minimum beside that path, and every method's highest free energy is on that same path, which needn't be the lowest by the other methods. These calculations missed their check against measurements. ωB97M-V's barriers are 13 kJ/mol (17%) off on average for molecules in water, and order 49 of 53 clearly different pairs rightly, but its differences are about as far off as the measured ones are large. Against films' etch rates it's 27 kJ/mol (30%) off for Si, Ge and their compounds, and 44 (54%) too low for metals' oxides. It orders only 24 of 35 clear pairs of films rightly, and wrongly makes nitride faster than silica in dilute HF, and Ge slower than Si in H₂O₂.", "Water's own path also runs in such a bath, so a barrier above water's doesn't mean that this etchant slows the step."], "members": [{"member": "Si(OSiH₃)₂(OH)–OSiH₃", "ωB97M-V": 87.5, "PBE0-D3(BJ)": 86.8, "r²SCAN-D4": 75.7, "LC-ωPBE-D3(BJ)": 91.7, "ωB97M-V in C-PCM": 75.5}, {"member": "Si(OSiH₃)₂F–OSiH₃", "ωB97M-V": 66.3, "PBE0-D3(BJ)": 69.2, "r²SCAN-D4": 59.5, "LC-ωPBE-D3(BJ)": 71.1, "ωB97M-V in C-PCM": 62.8}, {"member": "Si(OSiH₃)₂(CH₃)–OSiH₃", "ωB97M-V": 110.7, "PBE0-D3(BJ)": 106.2, "r²SCAN-D4": 96.0, "LC-ωPBE-D3(BJ)": 112.6, "ωB97M-V in C-PCM": 101.8}], "agreement": {"margin": 4.0, "all methods": {"on_each_member's_sign": {"agree": 3, "disagree": 0}, "on_each_pair's_order": {"agree": 3, "disagree": 0}}, "PBE0-D3(BJ) against ωB97M-V": {"on_each_member's_sign": {"agree": 3, "disagree": 0}, "on_each_pair's_order": {"agree": 3, "disagree": 0}, "mean_difference": -0.767, "mean_absolute_difference_as_percent_of_the_mean_size": 3.1, "mean_absolute_difference_in_changes_between_members_as_percent_of_their_mean_size": 16.7}, "r²SCAN-D4 against ωB97M-V": {"on_each_member's_sign": {"agree": 3, "disagree": 0}, "on_each_pair's_order": {"agree": 3, "disagree": 0}, "mean_difference": -11.1, "mean_absolute_difference_as_percent_of_the_mean_size": 12.6, "mean_absolute_difference_in_changes_between_members_as_percent_of_their_mean_size": 17.8}, "LC-ωPBE-D3(BJ) against ωB97M-V": {"on_each_member's_sign": {"agree": 3, "disagree": 0}, "on_each_pair's_order": {"agree": 3, "disagree": 0}, "mean_difference": 3.63, "mean_absolute_difference_as_percent_of_the_mean_size": 4.1, "mean_absolute_difference_in_changes_between_members_as_percent_of_their_mean_size": 6.5}, "ωB97M-V in C-PCM against ωB97M-V": {"on_each_member's_sign": {"agree": 3, "disagree": 0}, "on_each_pair's_order": {"agree": 3, "disagree": 0}, "mean_difference": -8.13, "mean_absolute_difference_as_percent_of_the_mean_size": 9.2, "mean_absolute_difference_in_changes_between_members_as_percent_of_their_mean_size": 19.1}}}]}